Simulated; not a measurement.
{"property": "nucleation of a metal on a surface: a small cluster, flat against heaped", "metal": "Ni", "atoms": 3, "substrate": "bare Si(100), with buckled dimers (p(2×2))", "series": ["Ni clusters on bare Si(100), with buckled dimers (p(2×2)), by the number of atoms", "Clusters of 3 atoms on bare Si(100), with buckled dimers (p(2×2)), by the metal", "Clusters of 3 Ni atoms, by the substrate"], "slab": "The slab was cut from the bulk crystal, with 7 atomic layers and an H-capped back. The lowest 2 layers and their H are held. Its cell has 72 atoms. The p(2×2) buckling stands in for the real face's closely related c(4×2).", "method": "Plane-wave PAW DFT in our DFT code, with a dipole correction, a 2×2 k-mesh shifted off Γ and 0.03 eV of Gaussian smearing, from which the energies are extrapolated to none. r²SCAN+rVV10 (cutoff 510 eV) chose the structures. PBEsol (510 eV) and rev-vdW-DF2 (510 eV) relaxed those again wherever they give a value, with no wider search. All are on r²SCAN+rVV10's lattice. In our DFT code each final energy had a search for lower electronic states with collinear spins, which doesn't try every magnetic order. There is no spin–orbit, zero-point or thermal term, and no vibrations were calculated. The free atom is in each method's lowest state, which needn't be the real atom's.", "search": "The learned potentials PET-MAD-S v1.6.0 and PET-OMat-S v1.0.0 (with D3) and a third one relaxed 434 random, grown and altered starts, some of them as deep as the lone adatom, and any that split or came within 4.3 Å of its periodic image was dropped. r²SCAN+rVV10 at 450 eV on a 1×1 k-mesh shifted off Γ began to relax 47 of their low structures, and went on with 20, of which 6 had the full settings. A potential also chose some of the relaxations' steps, but every structure here ends on DFT's own forces (at most 0.06 eV/Å, or 0.08 in the other relaxed methods). The lone adatom was relaxed from a structure that another search had found.", "definitions": "A cluster is heaped if an atom sits on top of others, or stands over 1.2 Å above one and clearly further from the slab, so an upright one counts. Any other is called flat, and can be tilted, puckered or even three-dimensional. Either may be a saddle. One under which a bond of the slab has parted counts apart, as reacted. Reactions, alloying and defects weren't searched for. But for their difference, the energies are of the lower of flat and heaped, and a positive binding is a gain.", "known_errors": "This method missed our own marks against measurements. In r²SCAN+rVV10, dimers' binding on metals had a median error of 47% (0.09 eV; always guessing the measured median gives 34%), too strong in 6 of 14, with the right sign in 10 of 11 changes over 0.1 eV. Lone atoms' binding, nearly all on metals, had a median error of 26% (0.53 eV; always guessing the measured median gives 15%), too strong in 21 of 26, with the right sign in 48 of 62 changes over 0.1 eV. Whether the flat cluster of six is the lower gave the observed wetting in 50 of 59 pairs, and wrongly said 'wets' in 9 and 'does not wet' in 0, while guessing that metals alone are wetted gets 50. No nitride, silica or passivated face was among these. A search of twice the effort from another seed, on 25 random pairs of this sort, ended over 0.1 eV lower for 8 of 129 structures and as much higher for 1 (by at most 1.2 eV, or 11% of that one's binding against free atoms). It found 6 forms that the first hadn't, and missed 3. With a denser mesh (and a metal one layer thicker) or a wider sheet, the binding per atom of 12 clusters of four against free atoms moved by at most 0.09 eV (2%). Heaped less flat moved by at most 0.11 eV (10% of its mean size), but for one case whose new search missed the lowest heap, by 2.0 eV.", "doubts": ["Some of these results are doubtful; see the notes after them."], "note": "Its flat form's atoms differ in height by 2.0 Å, so that form isn't a level layer. Its heaped form reaches 0.9 Å deeper than the flat one, into the surface or a hollow of it, and so isn't a mound on top.", "structures_in_r²SCAN+rVV10": {"surface_cell_ang": [[10.87, 0.0], [0.0, 10.87]], "flat": {"shape": "planar", "raised_atoms": 0, "distances_between_neighbours_ang": [2.74, 2.83], "each_atom's_nearest_in_the_slab_ang": ["Si 2.34, Si 2.36, Si 2.38, Si 2.43, Si 2.44, Si 2.53", "Si 2.29, Si 2.34, Si 2.38, Si 2.38, Si 2.38, Si 2.57", "Si 2.22, Si 2.28, Si 2.30, Si 2.44"], "heights_over_the_clean_slab's_highest_atom_but_H_ang": [-2.77, -1.83, -0.78], "largest_move_of_a_slab_atom_but_H_ang": 1.16, "bader_charge_e": -0.65, "atoms'_Hirshfeld_moments_muB": [0.0, 0.0, 0.0], "moment_of_the_cell_muB": 0.0, "highest_filled_and_lowest_empty_level_on_the_mesh_from_the_vacuum_eV": [-5.05, -4.7], "binding_within_the_cluster_lifted_off_and_frozen_eV": 2.54, "binding_of_that_frozen_cluster_to_the_slab_eV": 10.41, "distance_to_its_periodic_image_ang": 7.6, "atoms_from_its_middle_ang": ["Ni -1.92 0.18 -0.97", "Ni 0.25 -1.20 -0.04", "Ni 1.67 1.02 1.01"], "nearest_slab_atoms_ang": ["Si 1.24 0.62 -1.13", "Si -0.34 1.84 0.32", "Si -1.71 -2.17 -0.73", "Si 2.60 -0.93 0.23", "Si -3.19 -0.90 0.67", "Si -4.24 0.61 -1.11", "Si -0.17 -0.80 -2.34", "Si -0.04 -3.53 0.37", "Si 3.95 0.51 1.72", "Si -2.43 1.23 1.17", "Si -2.85 1.99 -2.47", "Si 1.55 -2.43 1.80", "Si 0.80 3.52 1.73", "Si -1.50 0.57 -3.76", "Si -1.47 3.33 -1.13"]}, "heaped": {"shape": "planar", "raised_atoms": 1, "distances_between_neighbours_ang": [2.52, 2.61], "each_atom's_nearest_in_the_slab_ang": ["Si 2.25, Si 2.34, Si 2.36, Si 2.38, Si 2.38, Si 2.53", "Si 2.30, Si 2.33, Si 2.34, Si 2.35, Si 2.42, Si 2.46", "Si 2.27, Si 2.30, Si 2.35, Si 2.44, Si 2.53"], "heights_over_the_clean_slab's_highest_atom_but_H_ang": [-1.78, -3.69, -2.53], "largest_move_of_a_slab_atom_but_H_ang": 0.22, "bader_charge_e": -0.66, "atoms'_Hirshfeld_moments_muB": [0.0, 0.0, 0.0], "moment_of_the_cell_muB": 0.0, "highest_filled_and_lowest_empty_level_on_the_mesh_from_the_vacuum_eV": [-5.1, -4.75], "binding_within_the_cluster_lifted_off_and_frozen_eV": 3.2, "binding_of_that_frozen_cluster_to_the_slab_eV": 10.08, "distance_to_its_periodic_image_ang": 7.7, "atoms_from_its_middle_ang": ["Ni 0.69 -0.04 0.89", "Ni 0.42 -1.66 -1.03", "Ni -1.11 1.70 0.14"], "nearest_slab_atoms_ang": ["Si 2.03 -1.49 1.98", "Si -2.72 0.75 1.42", "Si 0.10 0.61 -1.48", "Si 1.39 -3.60 -0.26", "Si 1.40 -0.80 -2.95", "Si 2.93 0.57 1.14", "Si -0.01 3.45 1.25", "Si -1.44 -0.71 0.05", "Si 1.40 2.02 -0.01", "Si -0.04 -2.28 1.26", "Si 2.76 -2.18 -1.62", "Si -1.71 2.50 2.68", "Si -2.70 3.24 -1.61", "Si -1.35 4.63 -0.32", "Si -4.08 1.91 -0.24", "Si -1.30 1.89 -2.92", "Si -1.36 -3.45 -2.90", "Si -2.70 -2.08 -1.46", "Si 0.00 -4.87 -1.64", "Si 0.02 -2.14 -4.27"]}, "reacted": {"shape": "planar", "distances_between_neighbours_ang": [2.49, 2.51], "each_atom's_nearest_in_the_slab_ang": ["Si 2.32, Si 2.33, Si 2.34, Si 2.34, Si 2.38, Si 2.50", "Si 2.21, Si 2.24, Si 2.34, Si 2.37, Si 2.43, Si 2.47", "Si 2.30, Si 2.30, Si 2.31, Si 2.35, Si 2.36, Si 2.43"], "heights_over_the_clean_slab's_highest_atom_but_H_ang": [-3.13, -2.05, -3.22], "slab_bonds_parted": {"Si–Si": 1}, "largest_move_of_a_slab_atom_but_H_ang": 0.91, "atoms'_Hirshfeld_moments_muB": [0.0, 0.0, 0.0], "moment_of_the_cell_muB": 0.0, "highest_filled_and_lowest_empty_level_on_the_mesh_from_the_vacuum_eV": [-5.08, -4.6], "distance_to_its_periodic_image_ang": 8.6, "atoms_from_its_middle_ang": ["Ni -1.06 1.63 -0.33", "Ni -0.54 -0.57 0.75", "Ni 1.60 -1.06 -0.42"], "nearest_slab_atoms_ang": ["Si -2.10 -2.07 0.28", "Si -0.28 -0.25 -1.46", "Si 2.44 -0.20 1.54", "Si 2.55 -2.96 -1.32", "Si -0.01 2.62 1.48", "Si -0.02 -2.74 1.47", "Si 1.23 1.24 -0.11", "Si -2.96 2.59 -1.31", "Si 3.88 -1.46 0.07", "Si -2.73 0.07 1.39", "Si -1.52 3.93 0.10", "Si 1.20 -1.56 -2.76", "Si -0.97 0.82 2.69", "Si 0.64 -0.97 2.88", "Si -1.59 1.24 -2.74", "Si 1.20 -4.27 0.10", "Si -4.32 1.26 0.08"]}}, "lone_adatom": {"binding_against_the_free_atom_eV": {"r²SCAN+rVV10": 5.35, "PBEsol": 6.2, "rev-vdW-DF2": 5.32}, "in_r²SCAN+rVV10": {"each_atom's_nearest_in_the_slab_ang": ["Si 2.29, Si 2.29, Si 2.30, Si 2.32, Si 2.32, Si 2.33"], "heights_over_the_clean_slab's_highest_atom_but_H_ang": [-2.19], "largest_move_of_a_slab_atom_but_H_ang": 0.97, "atoms'_Hirshfeld_moments_muB": [0.0], "moment_of_the_cell_muB": 0.0, "highest_filled_and_lowest_empty_level_on_the_mesh_from_the_vacuum_eV": [-5.28, -4.73]}}, "free_atom's_unpaired_electrons": {"r²SCAN+rVV10": 2.0, "PBEsol": 2.0, "rev-vdW-DF2": 2.0, "HSE06+D3(BJ)": 2.0, "r²SCAN+rVV10 in VASP": 2.0}, "bulk_metal_cohesive_energy_eV": {"r²SCAN+rVV10": 4.85, "PBEsol": 5.46, "rev-vdW-DF2": 4.88}, "clean_slab_in_r²SCAN+rVV10": {"band_edges_from_the_vacuum_on_a_2x2_mesh_through_Gamma_eV": [-5.36, -4.98]}, "other_runs": "Those of the lone adatom, the clean slab and the other references are in this pair's record of two atoms, and each smaller cluster's in its own.", "notes_on_the_results": {"doubts": ["Under the lone adatom, a slab atom over 4.5 Å away moved by 0.9 Å, so its energy may include a change of the surface itself.", "The lone adatom lies 2.2 Å below the slab's highest atom but H, and so in the surface or a hollow of it.", "An atom of the flat cluster of 2 lies 3.2 Å below the slab's highest atom but H, and so in the surface or a hollow of it.", "An atom of the heaped cluster of 2 lies 3.7 Å below the slab's highest atom but H, and so in the surface or a hollow of it.", "An atom of the flat cluster lies 2.8 Å below the slab's highest atom but H, and so in the surface or a hollow of it.", "An atom of the heaped cluster lies 3.7 Å below the slab's highest atom but H, and so in the surface or a hollow of it.", "The cluster that the energies use lies wholly beneath the slab's top layer, so they say nothing of how the metal binds to this surface or wets it.", "With 2 and 3 atoms a structure that is over 1 eV lower counts as reacted only because it stretches a bond by under 0.3 Å past our limit. So energies that use that size rest on that limit, and can jump between sizes or metals.", "With 2 Ni, a flat structure that was about 1.0 eV lower on the rough settings didn't keep that form as it was relaxed further. So the flat one that is left lies high, and the energies that would rest on it are left out.", "With 3 Ni, a flat structure that was about 1.2 eV lower on the rough settings didn't keep that form as it was relaxed further. So the flat one that is left lies high, and the energies that would rest on it are left out.", "With 2 and 3 Ni a reacted structure lies lower in r²SCAN+rVV10, so the intact ones that the energies use are only metastable.", "The program questioned the state or energy of the lone adatom in HSE06+D3(BJ) (dispersion_reference_change), the flat cluster of 2 in HSE06+D3(BJ) (dispersion_reference_change), the heaped cluster of 2 in HSE06+D3(BJ) (dispersion_reference_change), the free atom in rev-vdW-DF2 (unconfirmed_state) and the clean slab in HSE06+D3(BJ) (dispersion_reference_change)."]}, "run_times": ["relaxations with a learned potential, and not DFT, 4 runs (75 atoms): 1 to 15 s each on one shared H100.", "search for a cluster's structures on the learned potential PET-MAD-S v1.6.0 (75 atoms): 436 s on 8 vCPUs (AMD EPYC).", "search for a cluster's structures on the learned potential PET-OMat-S v1.0.0 (75 atoms): 511 s on 8 vCPUs (AMD EPYC).", "r²SCAN+rVV10 points of a first look at a cluster, in our DFT code, 10 runs (75 atoms): 63 to 273 s each on 8 vCPUs (AMD EPYC, AMD EPYC 9755, Intel Xeon).", "r²SCAN+rVV10 points of a first look at a cluster (first steps chosen on PET-MAD-S v1.6.0, corrected to them), in our DFT code, 12 runs (75 atoms): 74 to 327 s each on 8 vCPUs (AMD EPYC, AMD EPYC 9755, Intel Xeon).", "r²SCAN+rVV10 points of a first look at a cluster (first steps chosen on PET-OMat-S v1.0.0, corrected to them), in our DFT code, 9 runs (75 atoms): 70 to 436 s each on 8 vCPUs (AMD EPYC, AMD EPYC 9755, Intel Xeon).", "r²SCAN+rVV10 points that relax a cluster (first steps chosen on PET-OMat-S v1.0.0, corrected to them), in our DFT code, 6 runs (75 atoms): 23 to 113 s each on 8 vCPUs (AMD EPYC, Intel Xeon).", "r²SCAN+rVV10 points that relax a cluster, in our DFT code, 3 runs (75 atoms): 22 to 26 s each on 8 vCPUs (AMD EPYC, AMD EPYC 9755).", "r²SCAN+rVV10 points that relax a cluster (first steps chosen on PET-MAD-S v1.6.0, corrected to them), in our DFT code, 6 runs (75 atoms): 65 to 1,018 s each on 8 vCPUs (AMD EPYC, AMD EPYC 9755, Intel Xeon).", "r²SCAN+rVV10 points that relax a cluster, with the search for lower states (first steps chosen on PET-OMat-S v1.0.0, corrected to them), in our DFT code, 2 runs (75 atoms): 214 to 304 s each on 16 vCPUs (AMD EPYC, Intel Xeon 6975P-C).", "r²SCAN+rVV10 points that relax a cluster, with the search for lower states, in our DFT code (75 atoms): 440 s on 16 vCPUs (Intel Xeon).", "r²SCAN+rVV10 points that relax a cluster, with the search for lower states (first steps chosen on PET-MAD-S v1.6.0, corrected to them), in our DFT code, 3 runs (75 atoms): 169 to 538 s each on 16 vCPUs (AMD EPYC, AMD EPYC 9755, Intel Xeon).", "search for a cluster's structures at the lone adatom's depth, on the learned potential PET-MAD-S v1.6.0, 4 runs (75 atoms): 98 to 136 s each on 16 vCPUs (AMD EPYC, Intel Xeon).", "search for a cluster's structures at the lone adatom's depth, on the learned potential PET-OMat-S v1.0.0, 4 runs (75 atoms): 70 to 119 s each on 16 vCPUs (AMD EPYC, Intel Xeon).", "r²SCAN+rVV10 points of a first look at a cluster (first steps chosen on PET-MAD-S v1.6.0, corrected to them), in our DFT code, 8 runs (75 atoms): 17 to 44 s each on one H100.", "r²SCAN+rVV10 points of a first look at a cluster (first steps chosen on PET-OMat-S v1.0.0, corrected to them), in our DFT code, 6 runs (75 atoms): 16 to 25 s each on one H100.", "r²SCAN+rVV10 points that relax a cluster (first steps chosen on PET-MAD-S v1.6.0, corrected to them), in our DFT code, 4 runs (75 atoms): 14 to 33 s each on one H100.", "r²SCAN+rVV10 points that relax a cluster (first steps chosen on PET-OMat-S v1.0.0, corrected to them), in our DFT code (75 atoms): 27 s on one H100.", "PBEsol points that relax a cluster, with the search for lower states (first steps chosen on PET-OMat-S v1.0.0, corrected to them), in our DFT code, 2 runs (75 atoms): 113 to 119 s each on 16 vCPUs (AMD EPYC).", "rev-vdW-DF2 points that relax a cluster, with the search for lower states (first steps chosen on PET-OMat-S v1.0.0, corrected to them), in our DFT code, 2 runs (75 atoms): 189 to 316 s each on 16 vCPUs (AMD EPYC 9755, Intel Xeon).", "r²SCAN+rVV10 single points of a cluster lifted off its slab, with the search for lower states, in our DFT code, 2 runs (3 atoms): 880 to 1,820 s each on 8 vCPUs (AMD EPYC 9755, Intel Xeon)."]}